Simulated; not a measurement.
{"material": "F-43m GaN(110) on P2₁3 RuSi(110)", "family": "junctions of semiconductors and insulators", "design": {"substrate": "RuSi", "film": "GaN F-43m", "fit": 1}, "method": "One abrupt interface between two stoichiometric slabs in vacuum, at 0 K, with the film strained to the substrate. Indices are on the axes of each space group's standard setting. Each crystal was relaxed beforehand in r²SCAN+rVV10 in VASP. The learned potential PET-MAD ranked its faces and endings, and with D3 chose the arrangement, and but for magnetic metals and some other magnets set the film's thinning and inner displacements and each slab's far face, which DFT holds as they are. r²SCAN+rVV10 in our DFT code (PAW, 480 eV, dipole correction) relaxed up to 6 Å on each side of the interface, and the same atoms of each slab alone, for up to three pairs of endings. The values are those of the pair with the highest work of separation less the cost of its two cuts, which is the potential's less what the bare slabs gain in DFT. Band edges are those of the unstrained bulk crystals in HSE06, plus any spin–orbit shift from r²SCAN in VASP, lined up by the atoms' potentials in each slab's middle, and followed to the interface along any field there.", "check_against_measurements": {"summary": "The valence offsets were compared with published measurements on 103 pairs, whatever face was measured, and the conduction offsets on 40, many of them derived from measured gaps. They were 0.91 and 0.93 eV off (root mean square). Half of the valence offsets were within 0.38 eV, but 19 missed by over 1 eV, and the worst by 3.9 eV. Sorted afterwards, those with a face that is said to be made neutral by a partly filled plane, or with a warning of a field, did no better than predicting no change, and those with a gap of over 6 eV were about 1.2 eV off. The work and the dipole are unchecked. About a fifth of the library was added after this comparison: most of its magnets, ordered alloys and semimetals, every crystal of over 24 atoms, and those with Pr, Nd or a noble gas.", "properties": {"valence offset": {"bar": "missed, with a mean error in a change of 0.92 eV, against a bar of 0.35 and 1.76 for predicting no change", "least_change_taken_as_resolved": "0.95 eV"}, "conduction offset": {"bar": "missed, with a mean error in a change of 0.70 eV, against a bar of 0.35 and 1.42 for predicting no change", "least_change_taken_as_resolved": "0.95 eV"}}}, "known_limit": "Our DFT code often warns that a k-mesh, which is shifted off Γ, lacks the crystal's symmetry. For 107 bulk crystals with that warning, the HSE06 gaps were within 0.1 eV of VASP's. Its effect on the slabs is untested.", "warnings": ["Nothing tests how far the two crystals would react in time, or whether this interface could be grown. Other faces, endings or oxygen contents can give very different values."], "caution": "Some of these results are doubtful; see the notes after them.", "substrate": {"formula": "RuSi", "space_group": "P2_13", "lattice_lengths_A": [4.701, 4.701, 4.701], "face": "(110)", "cells_in_the_ending": 1, "outer_planes_before_relaxing": "Si, RuSi at 0.6 Å, Ru₂ at 1.4 Å, RuSi at 2.2 Å", "on_the_relaxed_bare_face": "each element's outermost atom lies at a depth of 0.0 Å for Si and 0.5 Å for Ru", "hse06_gap_eV": 0.7, "r2scan_rvv10_gap_without_spin_orbit_coupling_eV": 0.3, "spin_orbit_coupling_included": true, "bare_ionisation_energy_eV": 5.49, "bare_electron_affinity_eV": 4.8}, "film": {"formula": "GaN", "space_group": "F-43m", "lattice_lengths_A": [4.497, 4.497, 4.497], "face": "(110)", "cells_in_the_ending": 1, "outer_planes_before_relaxing": "GaN, GaN at 1.6 Å", "on_the_relaxed_bare_face": "each element's outermost atom lies at a depth of 0.0 Å for N and 0.2 Å for Ga", "note": "The lattice lengths are the unstrained crystal's, and the bare levels the strained film's.", "hse06_gap_eV": 3.0, "r2scan_rvv10_gap_without_spin_orbit_coupling_eV": 2.14, "spin_orbit_coupling_included": true, "bare_ionisation_energy_eV": 6.72, "bare_electron_affinity_eV": 3.71}, "fit": "2 cells of GaN(110) on 1 of RuSi(110), with [001] along [001], in 31.3 Å² and 104 atoms; the film is strained by +4.5% and +4.5% in the plane and −1.9% along its normal", "values": {"valence_offset_eV": -2.47, "conduction_offset_eV": -0.16, "work_of_separation_J_per_m2": 2.77, "shortest_distance_across_A": 1.73, "interface_dipole_eV": -1.25, "alignment": "staggered (type II), with the lower conduction edge in GaN and the higher valence edge in RuSi"}, "standard_errors": {}, "definitions": {"valence_offset_eV": "The film's valence edge less the substrate's.", "conduction_offset_eV": "The film's conduction edge less the substrate's.", "work_of_separation_J_per_m2": "The energy to part the interface into two relaxed slabs, with the film still strained.", "shortest_distance_across_A": "The shortest distance between an atom of the substrate and one of the film.", "interface_dipole_eV": "How far joining raises the film's levels against the substrate's, from where a common vacuum level puts them."}, "search": ["the learned potential PET-MAD, with D3's dispersion, relaxed 32 placings, and has a work of separation of 3.00 J/m² for this one", "RuSi ends, before relaxing and in one cell of its face, in Si, RuSi at 0.6 Å, Ru₂ at 1.4 Å, RuSi at 2.2 Å", "GaN ends, before relaxing and in one cell of its face, in GaN, GaN at 1.6 Å"], "other_endings": [], "bonding": "shortest distance across 1.73 Å (N–Si, the film's atom first); contacts within 1.17 times their covalent radii and 0.7 Å of both atoms' shortest: N–Si 6.4 per nm² at 1.73–1.82 Å, Ga–Ru 16.0 per nm² at 2.38–3.06 Å, N–Ru 3.2 per nm² at 2.50 Å", "structure": {"cell_A": [[4.701, 0.0, 0.0], [0.0, 6.648, 0.0], [0.0, 0.0, 53.76]], "symbols": "Si Ru Si Ru Ru Ru Si Si Si Ru Si Ru Ru Ru Si Si Si Ru Si Ru Ru Ru Si Si Si Ru Si Ru Ru Ru Si Si Si Ru Si Ru Ru Ru Si Si Si Ru Si Ru Ru Ru Si Si Si Ru Si Ru Ru Ru Si Si Ga N Ga N Ga N Ga N Ga N Ga N Ga N Ga N Ga N Ga N Ga N Ga N Ga N Ga N Ga N Ga N Ga N Ga N Ga N Ga N Ga N Ga N Ga N Ga N", "substrate_atoms": 56, "positions_from_the_learned_potential_A": [[2.84, 3.23, 6.53], [0.52, 2.63, 7.05], [1.89, 0.64, 7.2], [4.22, 0.1, 7.8], [1.9, 5.0, 7.92], [2.92, 2.42, 8.74], [4.32, 4.45, 8.46], [0.44, 1.73, 9.26], [2.79, 6.61, 9.71], [0.54, 5.86, 10.31], [1.96, 3.95, 10.31], [4.15, 3.34, 11.12], [1.8, 1.66, 11.2], [2.92, 5.78, 11.97], [4.29, 1.08, 11.97], [0.41, 4.99, 12.55], [2.76, 3.32, 13.05], [0.56, 2.53, 13.63], [1.94, 0.58, 13.63], [4.14, 0.0, 14.43], [1.79, 4.99, 14.49], [2.92, 2.46, 15.29], [4.29, 4.4, 15.29], [0.41, 1.66, 15.88], [2.76, 0.0, 16.37], [0.56, 5.85, 16.95], [1.94, 3.91, 16.95], [4.14, 3.32, 17.75], [1.79, 1.66, 17.82], [2.92, 5.78, 18.62], [4.29, 1.08, 18.62], [0.41, 4.99, 19.2], [2.76, 3.32, 19.69], [0.56, 2.53, 20.28], [1.94, 0.58, 20.28], [4.14, 0.0, 21.08], [1.79, 4.99, 21.14], [2.92, 2.46, 21.94], [4.29, 4.4, 21.94], [0.41, 1.66, 22.52], [2.76, 0.0, 23.02], [0.56, 5.85, 23.6], [1.94, 3.91, 23.6], [4.17, 3.33, 24.36], [1.8, 1.66, 24.45], [2.88, 5.73, 25.27], [4.29, 1.06, 25.25], [0.49, 5.02, 25.91], [2.78, 3.47, 26.25], [0.62, 2.63, 26.84], [1.91, 0.54, 26.93], [4.24, 6.62, 27.58], [1.95, 5.01, 28.1], [3.0, 2.4, 28.32], [4.37, 4.37, 28.64], [0.38, 1.61, 28.91], [4.43, 1.73, 47.03], [3.59, 3.39, 47.23], [2.3, 0.07, 45.79], [1.19, 1.73, 45.75], [4.66, 1.73, 44.15], [3.51, 0.07, 44.17], [2.32, 0.06, 42.62], [1.17, 1.73, 42.62], [4.67, 1.73, 41.06], [3.52, 0.07, 41.06], [2.32, 3.39, 39.5], [1.17, 1.73, 39.5], [4.67, 1.73, 37.94], [3.52, 3.39, 37.94], [2.32, 0.06, 36.38], [1.17, 1.73, 36.38], [4.66, 1.72, 34.85], [3.51, 0.06, 34.79], [2.32, 0.06, 33.22], [1.17, 1.72, 33.3], [4.67, 1.71, 31.78], [3.57, 0.05, 31.65], [2.76, 0.14, 29.85], [1.38, 1.6, 30.3], [4.43, 5.05, 47.03], [3.59, 0.06, 47.23], [2.3, 3.39, 45.79], [1.19, 5.05, 45.75], [4.66, 5.05, 44.15], [3.51, 3.39, 44.17], [2.32, 3.39, 42.62], [1.17, 5.05, 42.62], [4.67, 5.05, 41.06], [3.52, 3.39, 41.06], [2.32, 0.06, 39.5], [1.17, 5.05, 39.5], [4.67, 5.05, 37.94], [3.52, 0.07, 37.94], [2.32, 3.39, 36.38], [1.17, 5.05, 36.38], [4.67, 5.06, 34.83], [3.54, 3.39, 34.84], [2.3, 3.38, 33.35], [1.18, 5.05, 33.23], [4.64, 5.04, 31.72], [3.51, 3.38, 31.82], [2.27, 3.42, 30.37], [0.77, 4.58, 30.03]], "relaxed_positions_A": [[2.84, 3.23, 6.53], [0.52, 2.63, 7.05], [1.89, 0.64, 7.2], [4.22, 0.1, 7.8], [1.9, 5.0, 7.92], [2.92, 2.42, 8.74], [4.32, 4.45, 8.46], [0.44, 1.73, 9.26], [2.79, 6.61, 9.71], [0.54, 5.86, 10.31], [1.96, 3.95, 10.31], [4.15, 3.34, 11.12], [1.8, 1.66, 11.2], [2.92, 5.78, 11.97], [4.29, 1.08, 11.97], [0.41, 4.99, 12.55], [2.76, 3.32, 13.05], [0.56, 2.53, 13.63], [1.94, 0.58, 13.63], [4.14, 0.0, 14.43], [1.79, 4.99, 14.49], [2.92, 2.46, 15.29], [4.29, 4.4, 15.29], [0.41, 1.66, 15.88], [2.76, 0.0, 16.37], [0.56, 5.85, 16.95], [1.94, 3.91, 16.95], [4.14, 3.32, 17.75], [1.79, 1.66, 17.82], [2.92, 5.78, 18.62], [4.29, 1.08, 18.62], [0.41, 4.99, 19.2], [2.76, 3.32, 19.69], [0.56, 2.53, 20.28], [1.94, 0.58, 20.28], [4.14, 0.0, 21.08], [1.79, 4.99, 21.14], [2.92, 2.46, 21.94], [4.29, 4.4, 21.94], [0.41, 1.66, 22.52], [2.76, 0.0, 23.02], [0.56, 5.85, 23.6], [1.94, 3.91, 23.6], [4.16, 3.33, 24.38], [1.79, 1.66, 24.45], [2.89, 5.77, 25.25], [4.29, 1.07, 25.26], [0.42, 5.02, 25.89], [2.76, 3.46, 26.24], [0.65, 2.54, 26.89], [1.91, 0.54, 26.95], [4.11, 6.64, 27.73], [1.81, 4.97, 27.86], [3.04, 2.51, 28.35], [4.4, 4.42, 28.74], [0.38, 1.61, 28.97], [4.4, 1.69, 47.12], [3.56, 3.35, 47.32], [2.26, 0.02, 45.88], [1.16, 1.69, 45.84], [4.62, 1.69, 44.24], [3.48, 0.02, 44.26], [2.28, 0.02, 42.71], [1.14, 1.69, 42.71], [4.63, 1.69, 41.15], [3.49, 0.02, 41.15], [2.28, 3.35, 39.59], [1.14, 1.69, 39.59], [4.63, 1.69, 38.03], [3.49, 3.35, 38.03], [2.28, 0.02, 36.47], [1.14, 1.69, 36.47], [4.63, 1.68, 34.93], [3.48, 0.02, 34.89], [2.28, 0.02, 33.3], [1.14, 1.68, 33.4], [4.64, 1.66, 31.87], [3.52, 0.0, 31.75], [2.75, 0.17, 29.91], [1.32, 1.54, 30.42], [4.4, 5.01, 47.12], [3.56, 0.02, 47.32], [2.26, 3.35, 45.88], [1.16, 5.01, 45.84], [4.62, 5.01, 44.24], [3.48, 3.35, 44.26], [2.28, 3.35, 42.71], [1.14, 5.01, 42.71], [4.63, 5.01, 41.15], [3.49, 3.35, 41.15], [2.28, 0.02, 39.59], [1.14, 5.01, 39.59], [4.63, 5.01, 38.03], [3.49, 0.02, 38.03], [2.28, 3.35, 36.47], [1.14, 5.01, 36.47], [4.64, 5.02, 34.91], [3.5, 3.35, 34.94], [2.27, 3.34, 33.42], [1.15, 5.01, 33.34], [4.62, 5.0, 31.8], [3.49, 3.34, 31.9], [2.24, 3.36, 30.42], [0.83, 4.65, 30.14]], "largest_force_eV_per_A": 0.036}, "notes_on_the_results": {"warnings": ["Alone, the slab of RuSi has states deep in its gap, as a face that isn't fully reconstructed does. Its bare levels, the dipole and the work may therefore be far from a real surface's, and so may the line-up where the crystals hardly bond."]}, "run_times": ["structure search with the learned potential PET-MAD and D3 (104 atoms): 149 s on 16 vCPUs (Intel Xeon).", "r²SCAN+rVV10 potentials and edges of a bulk crystal in our DFT code, 2 runs (2 to 8 atoms): 6 s each on 16 vCPUs (AMD EPYC).", "HSE06 band edges of a bulk crystal in our DFT code, 2 runs (2 to 8 atoms): 4 to 9 s each on 16 vCPUs (AMD EPYC).", "r²SCAN+rVV10 relaxation of a slab in our DFT code, 3 runs (48 to 104 atoms): 51 to 538 s each on 16 vCPUs (AMD EPYC, Intel Xeon).", "r²SCAN+rVV10 single point of a slab in our DFT code, 3 runs (48 to 104 atoms): 28 to 124 s each on 16 vCPUs (AMD EPYC)."]}